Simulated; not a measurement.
{"reaction": "Pt(CH3)2(cod) + N2O → PtO(CH3)2(cod) + N2", "what": "Oxidation in the gas: N2O gives its O to the metal.", "abbreviations": {"cod": "1,5-cyclooctadiene, C8H12"}, "about": "One reaction of two uncharged molecules in the gas. The first is a precursor for atomic layer or chemical vapour deposition, a fragment of one or the product of its earlier exchanges, and the other a co-reactant, etchant, by-product or radical that it may meet. Such reactions run where doses overlap, and are only analogues of those on a surface. The reaction was listed by rule, so the same pair may react faster in another way, and its molecules may never have been made. Each is taken as a monomer, though some, such as BH3 and many of Al's, dimerise. Formulas show which atoms are joined, and no multiple bonds.", "method": {"program": "PySCF 2.15.1, in Gaussian basis sets with density fitting. Elements beyond Kr have scalar-relativistic core potentials, and lighter ones no relativity.", "search": "The learned potential OrbMol-v2 searched each molecule's shapes, conformers and spins. It sought the path from random guesses with the bonds half made, and by drawing the free molecules together, and followed each saddle down on both sides. Isomers of one complex are taken to interconvert freely.", "structures": "The lowest few forms of each molecule and the lowest path's saddles were relaxed in ωB97X-D3(BJ), in def2-TZVP with def2-SVP on C and H. So were that path's intermediates, and the reactants' complex and the deepest one where the potential binds them by over 34 kJ/mol, in one whole spin. That functional also gave the harmonic vibrations (by finite differences), the dipoles, the Mayer bond orders and the Hirshfeld charges, whose free atoms are spherical, spin-restricted Hartree–Fock ones.", "energies": "Single points on those structures in def2-TZVPD, with no counterpoise correction. ωB97M-V is the main method, and each molecule has the spin that is lowest in it. Open shells are unrestricted, and so is a singlet saddle, pair's complex or molecule with a partly filled d shell, where ωB97X-D3(BJ) finds that lower. Those states were tested for stability only in that functional, from which the others start. The d⁰ molecules of Cr, Ru and Os were tested too, unless a doubt says otherwise, but are taken as open shells only where all four functionals prefer that by 8 kJ/mol or more, since exact exchange favours it. Other singlet molecules are restricted and untested. r²SCAN has no exact exchange, and usually puts barriers too low. Spin–orbit coupling is left out, but for the levels of free O, OH and halogen atoms, which are from separate first-order PBE0 runs in our DFT code.", "thermal_terms": "Ideal gases at 1 bar, of rigid rotors with unscaled harmonic vibrations, each in one conformer. The entropy of modes under about 100 cm⁻¹ is damped by Grimme's formula. All the methods share these terms.", "rates": "Transition-state theory from the free reactants over each saddle, with Eckart's tunnelling. That is in series with their meeting, as hard spheres 5 Å across, and with the products' parting, by detailed balance with such a meeting (or for a single product, with its falling apart at kT/h). They're forward rates, in the limit of high pressure, with any complex in a steady state. An error of 10 kJ/mol changes one eightfold at 300 °C. The shared entropies' error can be tenfold too, and isn't in the spread."}, "known_errors": ["Against measurements on small molecules, ωB97M-V missed three of our five marks. Its reaction enthalpies are off by 7 kJ/mol on average (8%) in 27 cases with no transition metal, which passed, and by 20 (24%) in 14 with one, which missed. Its 16 rates of abstraction are off threefold on average, which passed. Its 12 other rates are off twentyfold, and their changes between like cases by 106%, which missed. The worst are its only two of transition metals: Ti(NMe2)4 with NH3 is ten million times too slow, for no known reason, and Fe(CO)4 with H2, which changes spin, 20,000 times too fast. Its 20 activation energies are off by 7 kJ/mol (42%), which missed. In that order CCSD(T), which lacks that Ti case, is off by 6%, 16%, elevenfold, eightfold and 21%. Four more cases have no calculated rate. Nearly all the rates are of silanes and germanes, and none is of Mo, W, Ru, Rh or Ir, nor of an exchange between centres, a silylation, an addition to an oxo or a transfer of O.", "In 47 random cases with a rate, most of them small, a separate search from other random starts gave one over ten times higher in 1 (2%), by 300,000 times, and over ten times lower in 2.", "DFT refines only the potential's lowest saddle for a stage, unless that fails. "], "molecules": {"Pt(CH3)2(cod)": {"spin": "singlet", "charges_e": ["Pt +0.36"], "dipole_D": 3.82, "symmetry_number": 2}, "N2O": {"spin": "singlet", "reacting_bonds": ["N–O 1.18 Å, order 1.74"], "charges_e": ["N +0.22"], "dipole_D": 0.16, "symmetry_number": 1}, "PtO(CH3)2(cod)": {"spin": "singlet", "other_spins_over_it_kJ_mol": {"triplet": {"ωB97M-V": 39.8, "PW6B95-D3(BJ)": 41.7, "PBE0-D3(BJ)": 34.0, "r²SCAN-D4": 38.7}}, "reacting_bonds": ["Pt–O 1.81 Å, order 1.46"], "charges_e": ["Pt +0.56"], "dipole_D": 6.02, "symmetry_number": 1}, "N2": {"spin": "singlet", "dipole_D": 0.0, "symmetry_number": 2}}, "reaction_enthalpy_at_298_K_kJ_mol": {"ωB97M-V": 50.3, "PW6B95-D3(BJ)": 63.8, "PBE0-D3(BJ)": 82.2, "r²SCAN-D4": 58.0, "range": "31.9 kJ/mol, 50% of their mean size", "signs": "agree"}, "of_which_zero_point_kJ_mol": -3.2, "reaction_entropy_at_298_K_J_mol_K": 0.0, "ωB97M-V_reaction_free_energy_at_1_bar_kJ_mol": {"100 °C": 50.3, "200 °C": 50.1, "300 °C": 50.0, "400 °C": 49.7}, "paths": [{"whole_spin": "singlet", "tries": 560, "path": "The lowest found. A lower one may exist.", "stages": [{"imaginary_mode_cm-1": "669i", "enthalpy_over_the_free_reactants_at_298_K_kJ_mol": {"ωB97M-V": 196.3, "PW6B95-D3(BJ)": 198.8, "PBE0-D3(BJ)": 214.6, "r²SCAN-D4": 182.7, "range": "31.9 kJ/mol, 16% of their mean size", "signs": "agree"}, "of_which_zero_point_kJ_mol": -7.2, "entropy_at_298_K_J_mol_K": -127.7, "parting": ["N–O 1.68 Å, order 0.47"], "forming": ["Pt–O 2.22 Å, order 0.56"], "charge_on_the_first_reactants_atoms_e": 0.21, "structure_Å": "Pt 0.00 0.00 0.00; C 1.18 0.55 -1.58; H 2.24 0.59 -1.28; H 0.89 1.53 -1.98; H 1.06 -0.21 -2.38; C -1.53 0.93 -0.98; H -1.60 0.57 -2.02; H -2.51 0.75 -0.49; H -1.35 2.01 -1.00; C -1.36 -1.27 1.32; H -2.25 -1.34 0.69; C -1.14 -0.08 1.98; H -1.87 0.73 1.83; C -0.13 0.17 3.07; H -0.56 -0.13 4.04; H 0.04 1.25 3.10; C 1.23 -0.54 2.87; H 1.21 -1.55 3.29; H 1.98 0.01 3.46; C 1.71 -0.60 1.43; H 2.47 0.13 1.15; C 1.46 -1.64 0.56; H 2.09 -1.70 -0.33; C 0.60 -2.85 0.82; H 1.20 -3.65 1.30; H 0.30 -3.25 -0.16; C -0.66 -2.58 1.66; H -0.43 -2.60 2.73; H -1.38 -3.40 1.49; N 1.49 4.55 0.86; N 1.10 3.56 1.13; O 0.58 2.00 0.79"}]}], "rates": {"°C": [100, 200, 300, 400], "log10_rate_constant_cm3_per_molecule_and_s": {"ωB97M-V": [-40.5, -34.6, -30.8, -28.0], "PW6B95-D3(BJ)": [-40.9, -34.9, -31.0, -28.2], "PBE0-D3(BJ)": [-43.1, -36.7, -32.4, -29.4], "r²SCAN-D4": [-38.6, -33.1, -29.5, -27.0], "range": [4.5, 3.6, 2.9, 2.4]}, "ωB97M-V_log10_chance_per_collision": [-31.1, -25.2, -21.4, -18.7], "ωB97M-V_limited_at_300_°C_by": "a saddle", "ωB97M-V_tunnelling_factor_at_the_highest_saddle": [1.3, 1.2, 1.1, 1.1]}, "doubts": ["N2O's saddles are easily missed. In 49 such reactions of carbonyls, half as many tries again raised three rates (6%) by two to six powers of ten, so a far faster path may exist.", "Some of these results are doubtful; see the notes after them."], "notes_on_the_results": {"doubts": ["In ωB97X-D3(BJ) PtO(CH3)2(cod) has a singlet form at least 294 kJ/mol lower, in which a new C–O bond has formed and a ligand has left the Pt, so it may not last."]}, "run_times": ["search over shapes, conformers and spins, with the learned potential OrbMol-v2, 2 runs (29 to 30 atoms): 149 to 180 s each on 16 vCPUs (AMD EPYC).", "ωB97X-D3(BJ) relaxations and vibrations, and single points in four functionals, in PySCF (29 atoms): 2,460 s on 8 vCPUs (AMD EPYC).", "search over shapes, conformers and spins, with the learned potential OrbMol-v2, 2 runs (2 to 3 atoms): 12 to 19 s each on 4 vCPUs (AMD EPYC, Intel Xeon).", "ωB97X-D3(BJ) relaxations and vibrations, and single points in four functionals, in PySCF, 2 runs (2 to 3 atoms): 9 to 39 s each on 4 vCPUs (AMD EPYC).", "ωB97X-D3(BJ) relaxations and vibrations, and single points in four functionals, in PySCF (30 atoms): 6,061 s on 16 vCPUs (AMD EPYC).", "search for a reaction's path, with the learned potential OrbMol-v2, 3 runs (32 atoms): 3,835 to 5,933 s each on 16 vCPUs (AMD EPYC, Intel Xeon).", "ωB97X-D3(BJ) saddle search and vibrations, and single points in four functionals, in PySCF (32 atoms): 4,837 s on 16 vCPUs (AMD EPYC)."]}